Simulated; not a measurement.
{"subject": "Segregation of Pd to the Σ7 (321)[-111] symmetric tilt boundary of Cu (fcc)", "series": ["Guests at the Σ7 (321)[-111] symmetric tilt boundary of Cu (fcc), in which the guest changes", "Pd at the grain boundaries of Cu (fcc), in which the boundary changes", "Pd at the Σ7 (321)[-111] symmetric tilt boundary of fcc metals, in which the host changes"], "method": "Plane-wave PAW r²SCAN, at a cutoff of 450 eV, with no spin–orbit coupling, zero-point energy or entropy. The periodic cell has 200 sites and one guest for every 0.96 nm² of the boundary, 9.1 Å from its images. Its size is fixed, and its second boundary, whose atoms are held, is 12.2 Å away. The learned potential PET-MAD proposed forms at the boundary from 30 starts. r²SCAN relaxed 7 of those forms, mostly the likeliest to be lowest. The perfect crystal, in a cell of 108 sites, was searched likewise. The starts had the guest both on sites and in holes, and an atom that it replaces goes to the perfect crystal. A guest beside a vacancy wasn't tried, and a large one may lie lower there. Relaxations ran to 0.015 eV/Å, looser than the program's default, on 4 k-points with a Gaussian smearing of 0.25 eV. Each energy is a single point on 26 k-points, at a smearing of 0.15 eV, with a search for lower electronic states, extrapolated to no smearing. In those the program solves a few k-points and interpolates to the rest, which isn't its default, and the search's trials take a coarser mesh. The other cells' meshes are about as dense. The other methods are such single points on r²SCAN's lowest structures, scaled to their own volume of Cu: PBEsol (360 eV, lengths × 0.9964) and RPBE (360 eV, lengths × 1.0269). Neighbours are an element's atoms up to 1.25 times as far as its nearest. A segregation energy is a form's energy less that of the guest's lowest form in the perfect crystal, so a negative one means that the boundary binds it. Whether the guest would dissolve or precipitate isn't tested.", "known_errors": "In our tests on 14 cases in metals, twice the area moved the lowest segregation energy by 0.04 eV on average (6% of the mean size, and at most 0.20 eV), and the change in the work of separation by 0.05 eV on average (5% of the mean size, and at most 0.39 eV). Harder searches on other potentials found a form over 0.05 eV lower, in the bulk or at the boundary, in none of 40 random cases, and on the faces in 1 of 40.", "lab_check": "This sort missed its lab check, of segregation energies in metals. Differences between guests' enthalpies in one metal were off by 0.43 eV, or 139% of their measured size. The median of three of our higher-energy boundaries stood for a polycrystal. Ours is the lowest site's energy at 0 K, while a measurement is made hot, and averages over many sites.", "clean_boundary": {"method": "r²SCAN", "crystal": "fcc", "sigma": 7, "disorientation_deg": 38.21, "energy_J_m2": 0.951, "excess_volume_A": 0.25, "work_of_separation_J_m2": 2.79, "roomiest_hole_radius_A": 1.97, "roomiest_hole_radius_in_the_bulk_A": 1.79, "repeat_in_coincidence_cells": 1, "found_by": "A search of 1,609 trials on interatomic potentials, ranked by the learned PET-MAD, varied the grains' slide, the boundary's number of atoms and its repeat, at the crystal's composition. r²SCAN relaxed the lowest candidates, and this is the lowest of those that ended soundly, or the simplest that ties with it."}, "in_the_perfect_crystal": [{"form": "in place of Cu", "r²SCAN": {"site_without_the_guest": {"neighbours": "12 Cu at a mean 2.53 Å", "Voronoi_volume_A3": 11.4}, "guest_to_neighbours_A": {"Cu": [2.57, 2.57, 2.57, 2.57, 2.57, 2.57, 2.57, 2.57, 2.57, 2.57, 2.57, 2.57]}, "guest_Voronoi_volume_A3": 12.0, "largest_move_of_the_host_A": 0.04, "guest_Bader_charge_e": -0.41}}], "at_the_boundary": [{"form": "in place of Cu, 0.8 Å from the plane (the roomiest site)", "such_places_per_nm2": 4.18, "r²SCAN": {"site_without_the_guest": {"neighbours": "12 Cu at a mean 2.64 Å", "Voronoi_volume_A3": 13.2}, "guest_to_neighbours_A": {"Cu": [2.53, 2.6, 2.61, 2.62, 2.62, 2.63, 2.65, 2.7, 2.75, 2.81, 2.86, 2.89, 3.09]}, "guest_Voronoi_volume_A3": 13.8, "largest_move_of_the_host_A": 0.11, "guest_Bader_charge_e": -0.32, "segregation_energy_eV": -0.31}}, {"form": "in place of Cu, 1.8 Å from the plane", "such_places_per_nm2": 4.18, "r²SCAN": {"site_without_the_guest": {"neighbours": "12 Cu at a mean 2.59 Å", "Voronoi_volume_A3": 12.4}, "guest_to_neighbours_A": {"Cu": [2.53, 2.54, 2.55, 2.56, 2.61, 2.61, 2.65, 2.65, 2.67, 2.72, 2.75, 2.76, 3.07]}, "guest_Voronoi_volume_A3": 12.9, "largest_move_of_the_host_A": 0.08, "guest_Bader_charge_e": -0.37, "segregation_energy_eV": -0.18}}, {"form": "in place of Cu, 0.5 Å from the plane", "such_places_per_nm2": 4.18, "r²SCAN": {"site_without_the_guest": {"neighbours": "12 Cu at a mean 2.59 Å", "Voronoi_volume_A3": 12.3}, "guest_to_neighbours_A": {"Cu": [2.51, 2.52, 2.52, 2.61, 2.61, 2.64, 2.65, 2.66, 2.66, 2.68, 2.69, 2.82]}, "guest_Voronoi_volume_A3": 13.0, "largest_move_of_the_host_A": 0.13, "guest_Bader_charge_e": -0.39, "segregation_energy_eV": -0.15}}, {"form": "in place of Cu, 3.0 Å from the plane", "such_places_per_nm2": 4.18, "r²SCAN": {"site_without_the_guest": {"neighbours": "12 Cu at a mean 2.55 Å", "Voronoi_volume_A3": 11.7}, "guest_to_neighbours_A": {"Cu": [2.5, 2.53, 2.54, 2.56, 2.58, 2.61, 2.62, 2.62, 2.63, 2.64, 2.66, 2.76]}, "guest_Voronoi_volume_A3": 12.4, "largest_move_of_the_host_A": 0.1, "guest_Bader_charge_e": -0.39, "segregation_energy_eV": -0.09}}, {"form": "in place of Cu, 1.1 Å from the plane", "such_places_per_nm2": 4.18, "r²SCAN": {"site_without_the_guest": {"neighbours": "11 Cu at a mean 2.56 Å", "Voronoi_volume_A3": 12.2}, "guest_to_neighbours_A": {"Cu": [2.44, 2.51, 2.53, 2.55, 2.6, 2.62, 2.62, 2.69, 2.73, 2.81, 2.88, 2.95]}, "guest_Voronoi_volume_A3": 13.3, "largest_move_of_the_host_A": 0.18, "guest_Bader_charge_e": -0.36, "segregation_energy_eV": -0.06}}, {"form": "in place of Cu, 3.4 Å from the plane", "such_places_per_nm2": 4.18, "r²SCAN": {"site_without_the_guest": {"neighbours": "12 Cu at a mean 2.54 Å", "Voronoi_volume_A3": 11.6}, "guest_to_neighbours_A": {"Cu": [2.53, 2.55, 2.56, 2.56, 2.58, 2.58, 2.61, 2.62, 2.62, 2.63, 2.63, 2.64]}, "guest_Voronoi_volume_A3": 12.3, "largest_move_of_the_host_A": 0.14, "guest_Bader_charge_e": -0.38, "segregation_energy_eV": -0.06}}, {"form": "in place of Cu, 0.4 Å from the plane (the tightest site)", "such_places_per_nm2": 4.18, "r²SCAN": {"site_without_the_guest": {"neighbours": "10 Cu at a mean 2.47 Å", "Voronoi_volume_A3": 11.3}, "guest_to_neighbours_A": {"Cu": [2.39, 2.45, 2.45, 2.48, 2.5, 2.51, 2.54, 2.55, 2.65, 2.79]}, "guest_Voronoi_volume_A3": 12.4, "largest_move_of_the_host_A": 0.11, "guest_Bader_charge_e": -0.45, "segregation_energy_eV": 0.23}}], "lowest_form": {"segregation_energy_eV": {"r²SCAN": -0.31, "PBEsol": -0.3, "RPBE": -0.23}, "agreement": "The methods agree on the sign. In r²SCAN, PBEsol and RPBE the boundary binds the guest. They span 0.08 eV, or 26% of the largest."}, "cohesion": {"method": "The cell is parted at the weakest cut that was found for the clean boundary (others may be as weak) by 13 Å of vacuum, with a dipole correction, and relaxed. The change in the work of separation is the guest's energy on the faces less that in its lowest form at the boundary (Rice and Wang's measure), so a positive one strengthens it and a negative one embrittles it. This is ideal brittle parting, with no plasticity, and it matters only as far as the guest gathers there. r²SCAN relaxed 7 of the potential's forms on the faces.", "lab_check": "This sort passed its lab check, of the sign of a guest's effect on cohesion in metals. Most of those measurements are loose, and the size of the change is unchecked.", "with_the_guest_in_its_lowest_form_on_or_just_under_either_face": {"form": "in place of Cu, 1.1 Å beneath the outermost plane of a face, though open to the vacuum", "r²SCAN": {"site_without_the_guest": {"neighbours": "10 Cu at a mean 2.52 Å", "Voronoi_volume_A3": 14.6}, "guest_to_neighbours_A": {"Cu": [2.52, 2.54, 2.54, 2.56, 2.56, 2.59, 2.61, 2.62, 2.63, 2.66]}, "largest_move_of_the_host_A": 0.1, "guest_Bader_charge_e": -0.41, "change_in_work_function_eV": 0.03, "segregation_energy_eV": -0.14}, "change_in_work_of_separation_eV_per_guest": {"r²SCAN": 0.18, "PBEsol": 0.19, "RPBE": 0.14}, "at_this_coverage": {"r²SCAN": {"J_m2": 0.03, "percent_of_the_clean_work": 1.1}}, "agreement": "The methods agree on the sign. In r²SCAN, PBEsol and RPBE it raises the work of separation of the boundary. They span 0.05 eV, or 26% of the largest."}, "with_the_guest_left_where_that_cut_finds_it": {"form": "in place of Cu, 0.7 Å beneath the outermost plane of a face, though open to the vacuum", "r²SCAN": {"site_without_the_guest": {"neighbours": "9 Cu at a mean 2.51 Å"}, "guest_to_neighbours_A": {"Cu": [2.53, 2.55, 2.55, 2.57, 2.57, 2.57, 2.63, 2.63, 2.63]}, "largest_move_of_the_host_A": 0.09, "guest_Bader_charge_e": -0.37, "change_in_work_function_eV": 0.02, "segregation_energy_eV": -0.12}, "change_in_work_of_separation_eV_per_guest": {"r²SCAN": 0.19, "PBEsol": 0.22, "RPBE": 0.15}, "at_this_coverage": {"r²SCAN": {"J_m2": 0.03, "percent_of_the_clean_work": 1.1}}, "agreement": "The methods agree on the sign. In r²SCAN, PBEsol and RPBE it raises the work of this parting, which isn't the easiest. They span 0.07 eV, or 32% of the largest."}}, "structure": {"about": "The lowest form at the boundary, relaxed in r²SCAN, in Å, from the guest outwards. The boundary is normal to z.", "cell": [[8.258, -3.862, 0.0], [8.258, 7.724, 0.0], [0.0, 0.0, 24.392]], "atoms": "Pd 0.00 0.00 0.00; Cu -2.22 -1.18 0.29; Cu 1.98 0.98 -1.37; Cu -2.25 1.30 0.21; Cu 1.65 0.92 1.81; Cu -0.11 2.43 -0.97; Cu -0.17 -2.61 0.21; Cu 1.96 -1.49 -0.97; Cu 1.74 -1.52 1.39; Cu -0.34 2.35 1.38; Cu -0.12 -1.70 -2.24; Cu -0.10 0.74 -2.76; Cu -2.16 -0.30 -1.89; Cu -0.45 -1.64 2.57; Cu -0.45 0.77 3.21; Cu 1.99 2.69 0.30; Cu -2.51 -0.26 2.39; Cu -2.19 2.17 -2.23; Cu -2.18 -2.90 -1.36; Cu 1.96 -0.63 -3.30; Cu 1.59 -0.63 3.73; Cu 3.99 1.29 0.20; Cu 4.04 -1.15 0.30; Cu -2.52 2.22 2.58; Cu -2.51 -2.97 1.78; Cu -2.06 3.86 -0.07; Cu 3.69 -0.26 2.40; Cu 4.05 -0.30 -1.89; Cu 1.98 3.57 -1.89; Cu -4.24 0.96 -1.35; Cu -0.09 -4.16 -1.88; Cu 1.97 1.86 -3.73; Cu 1.62 3.60 2.39; Cu 1.97 -3.13 -2.77; Cu -0.10 3.24 -3.30; Cu -4.28 -1.49 -0.97; Cu 1.62 -3.10 3.22; Cu -2.16 -2.01 -3.74; Cu -2.16 0.50 -4.22; Cu -0.09 -0.89 -4.68; Cu -0.45 -4.12 2.39; Cu 1.62 1.87 4.15; Cu -4.48 -1.52 1.38; Cu -0.47 3.23 3.73; Cu -4.56 0.89 1.75; Cu 3.68 2.22 2.58; Cu -0.11 4.84 -1.37; Cu -0.08 -5.04 0.30; Cu 4.01 2.17 -2.24; Cu -0.45 4.75 1.77; Cu -0.47 -0.88 5.10; Cu -2.51 -2.00 4.14; Cu -2.52 0.53 4.67; Cu -0.09 -3.36 -4.22; Cu -0.09 1.57 -5.16; Cu -4.23 -0.63 -3.30; Cu -4.11 -3.87 -0.06; Cu -0.46 -3.33 4.67; Cu -0.45 1.60 5.61; Cu 4.04 -2.01 -3.73; Cu 4.03 0.50 -4.22; Cu 3.69 -2.00 4.13; Cu -4.22 -3.12 -2.78; Cu -2.16 2.97 -4.68; Cu -4.60 -0.63 3.72; Cu 3.67 0.53 4.67; Cu -2.16 -4.49 -3.30; Cu 1.98 -2.29 -5.17; Cu 1.98 0.21 -5.67; Cu -6.19 -0.02 -0.06; Cu 1.61 -2.27 5.61; Cu 1.60 0.22 6.09; Cu -2.54 -4.49 3.73; Cu 1.97 4.36 -4.22; Cu -4.58 -3.10 3.23; Cu -2.53 2.98 5.10; Cu 5.86 2.35 1.38; Cu -2.15 -1.17 -6.12; Cu 6.08 2.39 -0.96; Cu 1.61 4.40 4.67; Cu 5.74 0.77 3.22; Cu 6.10 0.74 -2.77; Cu 4.03 2.97 -4.69; Cu -6.35 -2.59 0.19; Cu -6.33 -1.69 -2.25; Cu 3.66 2.99 5.11; Cu 1.98 2.69 -6.12; Cu -0.09 4.07 -5.67; Cu -4.22 -2.29 -5.17; Cu -2.15 1.32 -6.59; Cu -0.09 -2.54 -6.59; Cu -4.22 0.21 -5.67; Cu -2.15 -3.66 -5.67; Cu -2.52 -1.15 6.53; Cu -0.07 -0.07 -7.10; Cu 1.61 2.71 6.54; Cu -6.66 -1.65 2.57; Cu -0.46 4.09 6.09; Cu 4.05 -1.17 -6.11; Cu -0.46 -2.52 7.03; Cu -2.52 -3.64 6.09; Cu -0.46 -0.05 7.52; Cu 3.67 -1.15 6.53; Cu -4.58 -2.26 5.61; Cu -2.53 1.35 7.03; Cu -4.59 0.22 6.09; Cu 4.04 1.32 -6.60; Cu -6.29 -0.90 -4.69; Cu -0.08 2.38 -7.53; Cu -0.08 -5.03 -6.12; Cu 1.99 -1.48 -7.53; Cu 3.66 1.34 7.04; Cu 6.10 1.57 -5.17; Cu 5.74 1.60 5.61; Cu -0.46 -5.01 6.53; Cu 1.60 -1.44 7.98; Cu -2.13 3.79 -7.10; Cu -0.46 2.42 7.98; Cu 1.97 1.05 -8.07; Cu -6.66 -0.88 5.10; Cu 1.61 -3.91 7.52; Cu 1.60 1.06 8.47; Cu -2.12 -0.32 -8.48; Cu -4.21 -1.48 -7.54; Cu -2.15 -2.82 -8.07; Cu 4.06 3.79 -7.11; Cu 7.81 1.86 4.14; Cu -0.07 -1.72 -8.98; Cu -4.22 1.05 -8.07; Cu 8.16 1.86 -3.74; Cu 3.67 3.81 7.52; Cu -2.53 -0.31 8.90; Cu -2.53 -2.80 8.47; Cu -4.59 -1.44 7.98; Cu 2.01 3.54 -8.48; Cu 4.07 -0.32 -8.48; Cu -0.09 4.91 -8.07; Cu -0.05 -4.18 -8.48; Cu 5.74 -0.05 7.52; Cu -6.28 -2.55 -6.60; Cu -6.26 -0.07 -7.11; Cu -2.14 2.14 -8.98; Cu -0.47 -1.68 9.43; Cu 3.67 -0.31 8.90; Cu -0.07 0.68 -9.65; Cu -4.60 1.06 8.47; Cu 1.60 3.55 8.90; Cu -0.47 4.93 8.47; Cu -0.46 -4.17 8.90; Cu 6.11 2.38 -7.54; Cu -0.45 0.75 9.97; Cu -2.54 2.18 9.43; Cu -6.66 -2.52 7.04; Cu 1.99 -0.70 -9.82; Cu 4.06 2.14 -8.98; Cu 5.73 2.42 7.98; Cu -0.07 3.16 -9.82; Cu 3.66 2.18 9.43; Cu 1.99 -3.18 -9.65; Cu 1.58 -0.64 10.31; Cu 1.62 -3.11 9.97; Cu -4.20 -0.70 -9.82; Cu -2.14 -1.85 -10.43; Cu 1.99 2.02 -10.43; Cu -0.48 3.22 10.31; Cu -4.20 -3.18 -9.65; Cu -2.14 -4.56 -9.82; Cu -2.27 0.56 -10.82; Cu -6.27 -1.72 -8.98; Cu 1.60 1.96 10.85; Cu -2.53 -1.90 10.85; Cu -4.61 -0.64 10.31; Cu -0.21 -3.31 -10.82; Cu 4.06 -1.85 -10.43; Cu -4.58 -3.11 9.97; Cu 6.12 0.68 -9.65; Cu 3.92 0.56 -10.82; Cu -2.53 0.54 11.23; Cu 5.75 0.75 9.97; Cu -2.55 -4.50 10.31; Cu 3.66 -1.91 10.85; Cu -6.67 -1.68 9.43; Cu -0.47 -3.32 11.23; Cu 3.66 0.54 11.23; Cu 1.86 4.42 -10.82; Cu -0.07 -5.71 -10.43; Cu 1.56 0.22 -11.89; Cu -0.43 1.65 -12.01; Cu -0.58 -0.93 12.10; Cu 1.60 4.40 11.23; Cu 1.64 -2.21 -12.01; Cu -0.51 4.09 -11.89; Cu -2.57 -3.64 -11.89; Cu -2.65 2.94 12.10; Cu -4.63 0.22 -11.89; Cu 3.55 2.94 12.10; Cu -4.56 -2.21 -12.01; Cu 5.77 1.65 -12.01; Cu 7.79 1.96 10.85; Cu -6.77 -0.93 12.10"}, "run_times": ["relaxations with the learned potential PET-MAD, which propose the guest's sites, 3 runs (108 to 200 atoms): 83 to 457 s each on 16 vCPUs (AMD EPYC, Intel Xeon).", "r²SCAN relaxation, 4 runs (108 to 109 atoms): 95 to 581 s each on 8 vCPUs (AMD EPYC, Intel Xeon).", "r²SCAN single point, with a search for lower electronic states, in the DFT code, 2 runs (108 atoms): 354 to 399 s each on 16 vCPUs (AMD EPYC).", "PBEsol stresses of the perfect crystal, for its lattice, in the DFT code (1 atoms): 4 s on 16 vCPUs (AMD EPYC).", "PBEsol single point, with a search for lower electronic states, in the DFT code, 2 runs (108 atoms): 319 to 755 s each on 8 vCPUs (AMD EPYC, AMD EPYC 9755).", "RPBE stresses of the perfect crystal, for its lattice, in the DFT code (1 atoms): 5 s on 16 vCPUs (AMD EPYC).", "RPBE single point, with a search for lower electronic states, in the DFT code, 2 runs (108 atoms): 466 to 731 s each on 8 vCPUs (AMD EPYC, Intel Xeon).", "r²SCAN relaxation, 9 runs (200 atoms): 145 to 671 s each on 16 vCPUs (AMD EPYC, Intel Xeon, Intel Xeon 6975P-C).", "r²SCAN relaxation, 9 runs (200 to 201 atoms): 11 to 19 s each on one H100.", "r²SCAN single point, with a search for lower electronic states, in the DFT code, 2 runs (200 atoms): 68 to 103 s each on one H200.", "r²SCAN single point, with a search for lower electronic states, in the DFT code, 10 runs (200 atoms): 64 to 118 s each on one H100.", "PBEsol single point, with a search for lower electronic states, in the DFT code, 3 runs (200 atoms): 32 to 41 s each on one H100.", "PBEsol single point, with a search for lower electronic states, in the DFT code, 2 runs (200 atoms): 28 to 39 s each on one H200.", "RPBE single point, with a search for lower electronic states, in the DFT code, 3 runs (200 atoms): 33 to 51 s each on one H100.", "RPBE single point, with a search for lower electronic states, in the DFT code, 2 runs (200 atoms): 29 to 41 s each on one H200."]}